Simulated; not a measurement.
{"material": "Pm-3m BaSnO₃(110) on I-42d SiO₂(100)", "family": "junctions of semiconductors and insulators", "design": {"substrate": "SiO2 I-42d", "film": "BaSnO3", "fit": 1}, "method": "One abrupt interface between two stoichiometric slabs in vacuum, at 0 K, with the film strained to the substrate. Indices are on the axes of each space group's standard setting. Each crystal was relaxed beforehand in r²SCAN+rVV10 in VASP. The learned potential PET-MAD ranked its faces and endings, and with D3 chose the arrangement, and but for magnetic metals and some other magnets set the film's thinning and inner displacements and each slab's far face, which DFT holds as they are. r²SCAN+rVV10 in our DFT code (PAW, 480 eV, dipole correction) relaxed up to 6 Å on each side of the interface, and the same atoms of each slab alone, for up to three pairs of endings. The values are those of the pair with the highest work of separation less the cost of its two cuts, which is the potential's less what the bare slabs gain in DFT. That pair's bare substrate is then looked up in a table, made once beforehand, of the slabs that this library's calculations relaxed for the same cut of that face. The lowest in the same cell and on the same k-mesh is taken, unless one on another mesh, or in a smaller cell that tiles this one, is clearly lower. Any with more paired anions is passed over. The table's slab is run as it stands, in this cell and on this k-mesh, and here it's 1.07 J/m² lower than the search's own. So the work of separation, the substrate's bare levels and the dipole are that slab's. The bare film is the search's own, and may not be its lowest. The field that carries the joined cell's band edges to the interface is still fitted with the search's own slab. Band edges are those of the unstrained bulk crystals in HSE06, plus any spin–orbit shift, lined up by the atoms' potentials in each slab's middle, and followed to the interface along any field there. The spin–orbit shifts of BaSnO₃ are from r²SCAN in VASP.", "check_against_measurements": {"summary": "The valence offsets were compared with published measurements on 103 pairs, whatever face was measured, and the conduction offsets on 40, many of them derived from measured gaps. They were 0.91 and 0.93 eV off (root mean square). Half of the valence offsets were within 0.38 eV, but 19 missed by over 1 eV, and the worst by 3.9 eV. Sorted afterwards, those with a face that is said to be made neutral by a partly filled plane, or with a warning of a field, did no better than predicting no change, and those with a gap of over 6 eV were about 1.2 eV off. The work and the dipole are unchecked. About a fifth of the library was added after this comparison: most of its magnets, ordered alloys and semimetals, every crystal of over 24 atoms, and those with Pr, Nd or a noble gas.", "properties": {"valence offset": {"bar": "missed, with a mean error in a change of 0.92 eV, against a bar of 0.35 and 1.76 for predicting no change", "least_change_taken_as_resolved": "0.95 eV"}, "conduction offset": {"bar": "missed, with a mean error in a change of 0.70 eV, against a bar of 0.35 and 1.42 for predicting no change", "least_change_taken_as_resolved": "0.95 eV"}}}, "known_limit": "Our DFT code often warns that a k-mesh, which is shifted off Γ, lacks the crystal's symmetry. For 107 bulk crystals with that warning, the HSE06 gaps were within 0.1 eV of VASP's. Its effect on the slabs is untested.", "warnings": ["Nothing tests how far the two crystals would react in time, or whether this interface could be grown. Other faces, endings or oxygen contents can give very different values."], "caution": "Some of these results are doubtful; see the notes after them.", "substrate": {"formula": "SiO2", "space_group": "I-42d", "lattice_lengths_A": [4.886, 4.886, 7.298], "face": "(100)", "cells_in_the_ending": 1, "outer_planes_before_relaxing": "O, O at 0.7 Å, Si₂ at 1.2 Å, O at 1.7 Å (the cut goes through a plane of O₂, and leaves it partly filled, with O)", "on_the_relaxed_bare_face": "each element's outermost atom lies at a depth of 0.0 Å for O and 1.0 Å for Si", "hse06_gap_eV": 7.83, "r2scan_rvv10_gap_without_spin_orbit_coupling_eV": 6.53, "spin_orbit_coupling_included": false, "bare_ionisation_energy_eV": 9.79, "bare_electron_affinity_eV": 1.96}, "film": {"formula": "BaSnO3", "space_group": "Pm-3m", "lattice_lengths_A": [4.123, 4.123, 4.123], "face": "(110)", "cells_in_the_ending": 1, "outer_planes_before_relaxing": "O, BaSnO at 1.5 Å, O₂ at 2.9 Å (the cut goes through a plane of O₂, and leaves it partly filled, with O)", "on_the_relaxed_bare_face": "each element's outermost atom lies at a depth of 0.0 Å for O, 1.0 Å for Ba and 1.3 Å for Sn", "note": "The lattice lengths are the unstrained crystal's, and the bare levels the strained film's.", "hse06_gap_eV": 2.58, "r2scan_rvv10_gap_without_spin_orbit_coupling_eV": 1.63, "spin_orbit_coupling_included": true, "bare_ionisation_energy_eV": 7.6, "bare_electron_affinity_eV": 5.02}, "fit": "3 cells of BaSnO₃(110) on 2 of SiO₂(100), with [1-11] along [001], in 71.3 Å² and 201 atoms; the film is strained by +2.2% and −3.2% in the plane and +0.5% along its normal", "values": {"valence_offset_eV": 1.66, "conduction_offset_eV": -3.59, "work_of_separation_J_per_m2": 2.27, "shortest_distance_across_A": 1.61, "interface_dipole_eV": -0.53, "alignment": "straddling (type I), with the lower conduction edge in BaSnO₃ and the higher valence edge in BaSnO₃"}, "standard_errors": {}, "definitions": {"valence_offset_eV": "The film's valence edge less the substrate's.", "conduction_offset_eV": "The film's conduction edge less the substrate's.", "work_of_separation_J_per_m2": "The energy to part the interface into two relaxed slabs, with the film still strained.", "shortest_distance_across_A": "The shortest distance between an atom of the substrate and one of the film.", "interface_dipole_eV": "How far joining raises the film's levels against the substrate's, from where a common vacuum level puts them."}, "search": ["the learned potential PET-MAD, with D3's dispersion, relaxed 32 placings, and has a work of separation of 3.33 J/m² for this one, against its own bare slabs", "SiO₂ ends, before relaxing and in one cell of its face, in O, O at 0.7 Å, Si₂ at 1.2 Å, O at 1.7 Å (the cut goes through a plane of O₂, and leaves it partly filled, with O)", "BaSnO₃ ends, before relaxing and in one cell of its face, in O, BaSnO at 1.5 Å, O₂ at 2.9 Å (the cut goes through a plane of O₂, and leaves it partly filled, with O)"], "other_endings": [], "bonding": "shortest distance across 1.61 Å (O–Si, the film's atom first); contacts within 1.17 times their covalent radii and 0.7 Å of both atoms' shortest: O–Si 2.8 per nm² at 1.61–1.62 Å, Sn–O 2.8 per nm² at 2.08–2.14 Å, Ba–O 4.2 per nm² at 2.71–2.82 Å", "structure": {"cell_A": [[0.0, 7.298, 0.0], [-9.771, 0.0, 0.0], [0.0, 0.0, 53.76]], "symbols": "O O Si Si O O O O Si Si O O O O Si Si O O O O Si Si O O O O Si Si O O O O Si Si O O O O Si Si O O O O Si Si O O O O Si Si O O O O Si Si O O O O Si Si O O O O Si Si O O O O Si Si O O O O Si Si O O O O Si Si O O O O Si Si O O O Ba Sn O O O Ba Sn O O O Ba Sn O O O Ba Sn O O O Ba Sn O O O Ba Sn O O O Ba Sn O O O Ba Sn O O O Ba Sn O O O Ba Sn O O O Ba Sn O O O Ba Sn O O O Ba Sn O O O Ba Sn O O O Ba Sn O O O Ba Sn O O O Ba Sn O O O Ba Sn O O O Ba Sn O O O Ba Sn O O O Ba Sn O O", "substrate_atoms": 96, "positions_from_the_learned_potential_A": [[-0.8, 0.76, 6.93], [-3.82, 2.74, 7.61], [-5.05, 1.63, 7.99], [-2.72, 3.28, 8.57], [-1.26, 2.75, 8.72], [-3.02, 4.59, 9.39], [-4.34, 1.02, 9.37], [-1.14, 6.36, 10.05], [-2.4, 5.53, 10.6], [-9.73, 0.05, 10.56], [-3.59, 6.47, 11.09], [-0.53, 0.91, 11.8], [-1.92, 4.55, 11.79], [-3.66, 2.74, 12.5], [-0.0, 1.82, 13.02], [-2.44, 3.65, 13.02], [-1.22, 2.74, 13.55], [-2.97, 4.56, 14.24], [-4.36, 0.91, 14.24], [-1.22, 6.39, 14.94], [-2.44, 5.47, 15.47], [-4.89, 0.0, 15.47], [-3.66, 6.39, 15.99], [-0.53, 0.91, 16.69], [-1.92, 4.56, 16.69], [-3.66, 2.74, 17.38], [-0.0, 1.82, 17.91], [-2.44, 3.65, 17.91], [-1.22, 2.74, 18.44], [-2.97, 4.56, 19.13], [-4.36, 0.91, 19.13], [-1.22, 6.39, 19.82], [-2.44, 5.47, 20.35], [-4.89, 0.0, 20.35], [-3.67, 6.39, 20.86], [-0.43, 0.92, 21.58], [-2.03, 4.58, 21.63], [-4.21, 3.25, 22.36], [-0.31, 1.95, 22.81], [-2.73, 3.71, 22.81], [-1.82, 2.43, 23.06], [-2.77, 4.5, 24.22], [-4.56, 1.39, 24.12], [-0.62, 6.05, 24.53], [-2.06, 5.62, 25.13], [-4.55, 0.13, 25.1], [-3.02, 6.91, 25.11], [-1.94, 5.1, 26.67], [-5.68, 0.76, 6.93], [-8.7, 2.74, 7.61], [-0.17, 1.63, 7.99], [-7.6, 3.28, 8.57], [-6.15, 2.75, 8.72], [-7.91, 4.59, 9.39], [-9.23, 1.02, 9.37], [-6.03, 6.36, 10.05], [-7.28, 5.53, 10.6], [-4.84, 0.05, 10.56], [-8.48, 6.47, 11.09], [-5.41, 0.91, 11.8], [-6.8, 4.55, 11.79], [-8.55, 2.74, 12.5], [-4.89, 1.82, 13.02], [-7.33, 3.65, 13.02], [-6.11, 2.74, 13.55], [-7.86, 4.56, 14.24], [-9.24, 0.91, 14.24], [-6.11, 6.39, 14.94], [-7.33, 5.47, 15.47], [0.0, 0.0, 15.47], [-8.55, 6.39, 15.99], [-5.41, 0.91, 16.69], [-6.8, 4.56, 16.69], [-8.55, 2.74, 17.38], [-4.89, 1.82, 17.91], [-7.33, 3.65, 17.91], [-6.11, 2.74, 18.44], [-7.86, 4.56, 19.13], [-9.24, 0.91, 19.13], [-6.11, 6.39, 19.82], [-7.33, 5.47, 20.35], [0.0, 0.0, 20.35], [-8.55, 6.39, 20.86], [-5.32, 0.92, 21.59], [-6.93, 4.54, 21.6], [-9.1, 3.2, 22.47], [-5.18, 2.0, 22.77], [-7.61, 3.72, 22.83], [-6.68, 2.45, 23.1], [-7.62, 4.63, 24.15], [-9.57, 1.24, 24.15], [-5.53, 6.25, 24.53], [-6.91, 5.66, 25.15], [-9.51, 7.29, 25.14], [-7.94, 6.91, 25.3], [-6.57, 5.14, 26.63], [-8.43, 2.68, 46.83], [-7.5, 0.46, 45.81], [-7.57, 3.9, 45.58], [-8.97, 5.44, 45.72], [-6.65, 5.26, 44.32], [-8.27, 2.83, 44.02], [-9.13, 5.19, 42.68], [-5.9, 6.39, 42.72], [-7.54, 0.29, 42.72], [-8.34, 2.74, 41.25], [-6.71, 5.17, 41.25], [-7.52, 0.3, 39.78], [-7.52, 3.95, 39.78], [-9.15, 5.17, 39.78], [-6.71, 5.17, 38.32], [-8.34, 2.74, 38.32], [-9.15, 5.17, 36.85], [-5.9, 6.38, 36.85], [-7.52, 0.3, 36.85], [-8.34, 2.74, 35.39], [-6.71, 5.17, 35.39], [-7.52, 0.3, 33.92], [-7.52, 3.95, 33.92], [-9.15, 5.17, 33.92], [-6.71, 5.17, 32.46], [-8.34, 2.74, 32.46], [-9.14, 5.16, 30.97], [-5.92, 6.37, 31.01], [-7.53, 0.29, 31.0], [-8.28, 2.78, 29.64], [-6.69, 5.17, 29.5], [-7.56, 0.43, 27.98], [-7.53, 3.94, 28.03], [-9.15, 5.24, 28.13], [-8.38, 2.63, 26.87], [-5.17, 0.25, 46.83], [-4.24, 5.32, 45.81], [-4.31, 1.47, 45.58], [-5.71, 3.01, 45.72], [-3.4, 2.83, 44.32], [-5.02, 0.4, 44.02], [-5.88, 2.76, 42.68], [-2.64, 3.96, 42.72], [-4.28, 5.16, 42.72], [-5.08, 0.3, 41.25], [-3.45, 2.74, 41.25], [-4.27, 5.17, 39.78], [-4.27, 1.52, 39.78], [-5.9, 2.74, 39.78], [-3.45, 2.74, 38.32], [-5.08, 0.3, 38.32], [-5.9, 2.74, 36.85], [-2.64, 3.95, 36.85], [-4.27, 5.17, 36.85], [-5.08, 0.3, 35.39], [-3.45, 2.74, 35.39], [-4.27, 5.17, 33.92], [-4.27, 1.52, 33.92], [-5.9, 2.74, 33.92], [-3.45, 2.74, 32.46], [-5.08, 0.3, 32.46], [-5.93, 2.77, 31.03], [-2.62, 3.96, 31.0], [-4.27, 5.15, 30.98], [-5.1, 0.26, 29.55], [-3.34, 2.81, 29.41], [-4.31, 5.21, 28.13], [-4.28, 1.48, 28.23], [-5.72, 2.84, 28.14], [-5.03, 0.49, 26.6], [-1.92, 5.11, 46.83], [-0.99, 2.89, 45.81], [-1.06, 6.34, 45.58], [-2.45, 0.57, 45.72], [-0.14, 0.4, 44.32], [-1.76, 5.26, 44.02], [-2.62, 0.32, 42.68], [-9.16, 1.52, 42.72], [-1.02, 2.73, 42.72], [-1.83, 5.17, 41.25], [-0.2, 0.3, 41.25], [-1.01, 2.74, 39.78], [-1.01, 6.38, 39.78], [-2.64, 0.3, 39.78], [-0.2, 0.3, 38.32], [-1.83, 5.17, 38.32], [-2.64, 0.3, 36.85], [-9.15, 1.52, 36.85], [-1.01, 2.74, 36.85], [-1.83, 5.17, 35.39], [-0.2, 0.3, 35.39], [-1.01, 2.74, 33.92], [-1.01, 6.38, 33.92], [-2.64, 0.3, 33.92], [-0.2, 0.3, 32.46], [-1.83, 5.17, 32.46], [-2.6, 0.3, 31.04], [-9.15, 1.53, 30.99], [-1.01, 2.74, 31.01], [-1.85, 5.23, 29.55], [-0.19, 0.37, 29.49], [-0.87, 2.74, 27.86], [-1.01, 6.39, 28.11], [-2.63, 0.36, 28.13], [-0.3, 0.33, 26.61]], "relaxed_positions_A": [[-0.8, 0.76, 6.93], [-3.82, 2.74, 7.61], [-5.05, 1.63, 7.99], [-2.72, 3.28, 8.57], [-1.26, 2.75, 8.72], [-3.02, 4.59, 9.39], [-4.34, 1.02, 9.37], [-1.14, 6.36, 10.05], [-2.4, 5.53, 10.6], [-9.73, 0.05, 10.56], [-3.59, 6.47, 11.09], [-0.53, 0.91, 11.8], [-1.92, 4.55, 11.79], [-3.66, 2.74, 12.5], [0.0, 1.82, 13.02], [-2.44, 3.65, 13.02], [-1.22, 2.74, 13.55], [-2.97, 4.56, 14.24], [-4.36, 0.91, 14.24], [-1.22, 6.39, 14.94], [-2.44, 5.47, 15.47], [-4.89, 0.0, 15.47], [-3.66, 6.39, 15.99], [-0.53, 0.91, 16.69], [-1.92, 4.56, 16.69], [-3.66, 2.74, 17.38], [0.0, 1.82, 17.91], [-2.44, 3.65, 17.91], [-1.22, 2.74, 18.44], [-2.97, 4.56, 19.13], [-4.36, 0.91, 19.13], [-1.22, 6.39, 19.82], [-2.44, 5.47, 20.35], [-4.89, 0.0, 20.35], [-3.66, 6.39, 20.86], [-0.45, 0.93, 21.57], [-2.02, 4.58, 21.63], [-4.2, 3.23, 22.34], [-0.3, 1.95, 22.8], [-2.73, 3.72, 22.8], [-1.8, 2.44, 23.09], [-2.8, 4.52, 24.2], [-4.56, 1.41, 24.13], [-0.62, 6.04, 24.52], [-2.07, 5.63, 25.12], [-4.55, 0.13, 25.09], [-3.02, 6.94, 25.11], [-1.95, 5.1, 26.66], [-5.68, 0.76, 6.93], [-8.7, 2.74, 7.61], [-0.17, 1.63, 7.99], [-7.6, 3.28, 8.57], [-6.15, 2.75, 8.72], [-7.91, 4.59, 9.39], [-9.23, 1.02, 9.37], [-6.03, 6.36, 10.05], [-7.28, 5.53, 10.6], [-4.84, 0.05, 10.56], [-8.48, 6.47, 11.09], [-5.41, 0.91, 11.8], [-6.8, 4.55, 11.79], [-8.55, 2.74, 12.5], [-4.89, 1.82, 13.02], [-7.33, 3.65, 13.02], [-6.11, 2.74, 13.55], [-7.86, 4.56, 14.24], [-9.24, 0.91, 14.24], [-6.11, 6.39, 14.94], [-7.33, 5.47, 15.47], [0.0, 0.0, 15.47], [-8.55, 6.39, 15.99], [-5.41, 0.91, 16.69], [-6.8, 4.56, 16.69], [-8.55, 2.74, 17.38], [-4.89, 1.82, 17.91], [-7.33, 3.65, 17.91], [-6.11, 2.74, 18.44], [-7.86, 4.56, 19.13], [-9.24, 0.91, 19.13], [-6.11, 6.39, 19.82], [-7.33, 5.47, 20.35], [0.0, 0.0, 20.35], [-8.55, 6.39, 20.86], [-5.32, 0.92, 21.59], [-6.93, 4.54, 21.6], [-9.09, 3.19, 22.46], [-5.17, 2.0, 22.77], [-7.6, 3.72, 22.82], [-6.67, 2.45, 23.1], [-7.61, 4.63, 24.14], [-9.55, 1.23, 24.14], [-5.53, 6.26, 24.51], [-6.91, 5.66, 25.15], [-9.51, 7.28, 25.13], [-7.95, 6.9, 25.3], [-6.56, 5.13, 26.62], [-8.43, 2.67, 46.82], [-7.5, 0.45, 45.8], [-7.57, 3.9, 45.57], [-8.97, 5.44, 45.71], [-6.65, 5.26, 44.31], [-8.27, 2.83, 44.01], [-9.13, 5.19, 42.67], [-5.9, 6.39, 42.71], [-7.54, 0.29, 42.72], [-8.34, 2.73, 41.24], [-6.71, 5.16, 41.24], [-7.53, 0.3, 39.77], [-7.53, 3.95, 39.77], [-9.15, 5.16, 39.77], [-6.71, 5.16, 38.31], [-8.34, 2.73, 38.31], [-9.15, 5.16, 36.85], [-5.9, 6.38, 36.85], [-7.53, 0.3, 36.85], [-8.34, 2.73, 35.38], [-6.71, 5.16, 35.38], [-7.53, 0.3, 33.92], [-7.53, 3.95, 33.92], [-9.15, 5.16, 33.92], [-6.71, 5.16, 32.45], [-8.34, 2.73, 32.45], [-9.14, 5.15, 30.96], [-5.92, 6.36, 31.0], [-7.53, 0.29, 31.0], [-8.28, 2.78, 29.63], [-6.69, 5.16, 29.49], [-7.56, 0.43, 27.97], [-7.53, 3.93, 28.02], [-9.15, 5.24, 28.13], [-8.38, 2.63, 26.86], [-5.17, 0.24, 46.82], [-4.25, 5.32, 45.8], [-4.31, 1.47, 45.57], [-5.71, 3.0, 45.71], [-3.4, 2.82, 44.31], [-5.02, 0.39, 44.01], [-5.88, 2.75, 42.67], [-2.64, 3.95, 42.71], [-4.28, 5.16, 42.72], [-5.08, 0.3, 41.24], [-3.45, 2.73, 41.24], [-4.27, 5.16, 39.77], [-4.27, 1.52, 39.77], [-5.9, 2.73, 39.77], [-3.45, 2.73, 38.31], [-5.08, 0.3, 38.31], [-5.9, 2.73, 36.85], [-2.64, 3.95, 36.85], [-4.27, 5.16, 36.85], [-5.08, 0.3, 35.38], [-3.45, 2.73, 35.38], [-4.27, 5.16, 33.92], [-4.27, 1.52, 33.92], [-5.9, 2.73, 33.92], [-3.45, 2.73, 32.45], [-5.08, 0.3, 32.45], [-5.93, 2.76, 31.02], [-2.62, 3.95, 30.99], [-4.28, 5.15, 30.98], [-5.1, 0.25, 29.54], [-3.35, 2.79, 29.42], [-4.31, 5.19, 28.12], [-4.28, 1.47, 28.22], [-5.73, 2.82, 28.15], [-5.03, 0.48, 26.6], [-1.92, 5.11, 46.82], [-0.99, 2.89, 45.8], [-1.06, 6.33, 45.57], [-2.45, 0.57, 45.71], [-0.14, 0.39, 44.31], [-1.76, 5.26, 44.01], [-2.62, 0.32, 42.67], [-9.16, 1.52, 42.71], [-1.02, 2.72, 42.72], [-1.83, 5.16, 41.24], [-0.2, 0.3, 41.24], [-1.01, 2.73, 39.77], [-1.01, 6.38, 39.77], [-2.64, 0.3, 39.77], [-0.2, 0.3, 38.31], [-1.83, 5.16, 38.31], [-2.64, 0.3, 36.85], [-9.15, 1.52, 36.85], [-1.01, 2.73, 36.85], [-1.83, 5.16, 35.38], [-0.2, 0.3, 35.38], [-1.01, 2.73, 33.92], [-1.01, 6.38, 33.92], [-2.64, 0.3, 33.92], [-0.2, 0.3, 32.45], [-1.83, 5.16, 32.45], [-2.61, 0.3, 31.03], [-9.15, 1.53, 30.98], [-1.01, 2.75, 31.01], [-1.86, 5.22, 29.54], [-0.2, 0.37, 29.48], [-0.88, 2.74, 27.85], [-1.02, 6.39, 28.09], [-2.64, 0.36, 28.14], [-0.31, 0.32, 26.6]], "largest_force_eV_per_A": 0.047}, "notes_on_the_results": {"warnings": ["Alone, the slab of SiO₂ has states deep in its gap, as a face that isn't fully reconstructed does. Its bare levels, the dipole and the work may therefore be far from a real surface's, and so may the line-up where the crystals hardly bond.", "BaSnO₃'s bare levels, and so the dipole, are those of its partly filled plane, and may be far from a real surface's. So may the line-up, where the crystals hardly bond.", "The joined cell has rearranged, moving an atom of O in BaSnO₃ by 2.9 Å, and another search could end elsewhere.", "Alone, the slab of SiO₂ has rearranged, moving an atom of O by 2.1 Å. Its bare levels are that slab's, and the work is measured against it.", "The method joins the film to the table's slab again only where under 0.5 J/m² of work is left, so this joined cell is the search's own, and may not be the lowest. A lower one would have a higher work, and could have another line-up and dipole.", "The comparison with measurements had each search's own bare slabs and joined cell, so it doesn't test a work that is found this way."]}, "run_times": ["structure search with the learned potential PET-MAD and D3 (201 atoms): 1,077 s on 16 vCPUs (AMD EPYC).", "r²SCAN+rVV10 potentials and edges of a bulk crystal in our DFT code, 2 runs (5 to 6 atoms): 6 to 8 s each on 16 vCPUs (AMD EPYC).", "HSE06 band edges of a bulk crystal in our DFT code, 2 runs (5 to 6 atoms): 6 to 8 s each on 16 vCPUs (AMD EPYC).", "r²SCAN+rVV10 relaxation of a slab in our DFT code, 3 runs (96 to 201 atoms): 52 to 361 s each on 16 vCPUs (AMD EPYC, Intel Xeon).", "r²SCAN+rVV10 single point of a slab in our DFT code, 3 runs (96 to 201 atoms): 23 to 153 s each on 16 vCPUs (AMD EPYC).", "r²SCAN+rVV10 single point of the table's slab in our DFT code (96 atoms): 43 s on 16 vCPUs (Intel Xeon).", "HSE06 band edges of SiO₂, at listed points and over the zone, in our DFT code (6 atoms): 9 s on 16 vCPUs (AMD EPYC).", "HSE06 band edges of BaSnO₃, at listed points and over the zone, in our DFT code (5 atoms): 7 s on 16 vCPUs (Intel Xeon)."]}